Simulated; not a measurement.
{"formula": "Ba3Al(BO3)3", "space_group": "R-3", "property": "a calculation that gave no result", "of": {"calculation": "the study of doping limits"}, "method": {"name": "the study of doping limits, for the crystal as relaxed in r²SCAN", "program": "VASP 6.6.1"}, "notes": ["The remaining notes are on the crystal's structure and ground state.", "The gap in r²SCAN is typically 20 to 30% too narrow, by our tests."], "structure": {"cell": {"a": 12.593, "c": 9.005}, "sites": [["Ba", "18f", 0.0377, 0.4717, 0.3012], ["Al", "3a", 0, 0, 0], ["Al", "3b", 0, 0, 0.5], ["B", "18f", 0.051, 0.173, 0.2333], ["O", "18f", 0.0153, 0.2562, 0.1935], ["O", "18f", 0.0268, 0.8914, 0.1315], ["O", "18f", 0.044, 0.1422, 0.3821]], "relaxed_in": "r²SCAN", "starting_structure": "a guess, made by putting other elements into another crystal's structure, and relaxing or resizing it with learned potentials"}, "ground_state": {"method": "r²SCAN", "program": "our DFT code", "energy_above_hull_meV_per_atom": 2, "magnetic_order": "none"}, "notes_on_the_results": {"notes": ["It was stopped before it finished."]}, "run_times": {"this_calculation": ["Our DFT code, r²SCAN single point (32 atoms, 3×3×3 k-mesh): 16 s on 4 vCPUs (AMD EPYC).", "Our DFT code, r²SCAN DFPT Γ-point phonons, permittivity and Born charges with their ground state (32 atoms, 3×3×3 k-mesh, further k-points of its own for the field's response): 43 s on 16 vCPUs (AMD EPYC).", "Our DFT code, HSE06 single point with band energies (32 atoms, 3×3×3 k-mesh, bands at 1 k-point): 84 s on 16 vCPUs (AMD EPYC).", "Our DFT code, r²SCAN single point with band energies (32 atoms, 54 k-points, bands at 4 k-points): 10 s on 16 vCPUs (AMD EPYC).", "Our DFT code, r²SCAN DFPT permittivity and Born charges with their ground state (32 atoms, 3×3×3 k-mesh, further k-points of its own for the field's response): 15 s on 16 vCPUs (AMD EPYC).", "Our DFT code, RPA@r²SCAN dielectric matrix at one q-point with its ground state (32 atoms, 1 k-point, 1,720 empty bands, 150 eV screening cutoff): 66 s on 16 vCPUs (Intel Xeon).", "pydefect, finite-size charge corrections, 202 runs: 2 to 4 s each on 4 vCPUs, summing to 7.4 min.", "Our DFT code, DD-RSH-CAM single point (32 atoms, 3×3×3 k-mesh): 1.8 min on 16 vCPUs (Intel Xeon).", "Our DFT code, DD-RSH-CAM's screened stand-in single point with band energies (32 atoms, 3×3×3 k-mesh, bands at 1 k-point): 2.0 min on 16 vCPUs (Intel Xeon)."]}}